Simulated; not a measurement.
{"formula": "Ti2CuAl3", "space_group": "R-3m", "property": "magnetic ground state among collinear orders", "method": {"name": "r²SCAN", "program": "dft", "known_error": "On metals with no moment on V to Ni or in an f shell in our tests, it told rightly whether a magnet has a net moment or is an antiferromagnet in 4 of 7, gave moments to 7 of 18 that have no magnetic order, and made weak magnets' moments several times too large. Its competing phases and elements may have used any of our builds. Put on one zero, their energies agreed within 0.13 meV per atom in nine of ten, but about one magnetic run in fifty ended in another state."}, "notes": ["The moments are spins alone, and a site's is that within a sphere whose radius is about 0.4 of its atom's shortest bond.", "r²SCAN can give a metal moments that are too large, or that the real one lacks, and can choose the wrong order."], "caution": "Some of these results are doubtful; see the notes after them.", "structure": {"cell": {"a": 5.152, "c": 11.84}, "sites": [["Ti", "6c", 0, 0, 0.379], ["Cu", "3a", 0, 0, 0], ["Al", "9d", 0.5, 0, 0.5]], "relaxed_in": "r²SCAN", "starting_structure": "a guess, made by putting other elements into another crystal's structure, and relaxing or resizing it with learned potentials"}, "values": {"magnetic_order": "ferromagnetic", "kind_of_order_is_decided_in_this_method": true, "net_moment_μB_per_formula_unit": 1.83, "magnetisation_T": 0.23, "site_moments_μB": {"Ti": 0.73}, "spin_polarisation_at_fermi_level_percent": -41, "list_of_orders": [{"order": "parallel spins", "energy_meV_per_magnetic_atom": 0}, {"order": "spins opposed in none of the Ti–Ti pairs at 2.87 Å, 1/3 at 3.16 Å and 2/3 at 5.84 Å", "energy_meV_per_magnetic_atom": 17.4}, {"order": "spins opposed in none of the Ti–Ti pairs at 2.87 Å, 1/3 at 3.16 Å and 1/3 at 5.84 Å", "energy_meV_per_magnetic_atom": 22}, {"order": "spins opposed in none of the Ti–Ti pairs at 2.87 Å, 2/3 at 3.16 Å and 2/3 at 5.84 Å (0.5 μB on Ti)", "energy_meV_per_magnetic_atom": 39}, {"order": "spins opposed in all of the Ti–Ti pairs at 2.87 Å, 2/3 at 3.16 Å and 1/3 at 5.84 Å (0.2 μB on Ti)", "energy_meV_per_magnetic_atom": 56}]}, "ground_state": {"method": "r²SCAN", "program": "dft", "energy_above_hull_meV_per_atom": 0}, "notes_on_the_results": {"notes": ["By their coarse meshes of k-points, the list's energies can be several meV off.", "The polarisation is averaged over about 0.1 eV, and is negative since it favours the minority spin.", "This is the lowest state found from ten collinear starts. The list's distances and energies, per Ti, are from rougher runs with fewer k-points, on the structure relaxed from parallel spins. With the two compared states relaxed and with the full k-points, the best other state lies 13.1 meV per Ti higher. The list leaves out further states, from +52 up."]}}